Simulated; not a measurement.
{"formula": "Y5Ge2B8", "space_group": "P4/mbm", "property": "orbital make-up of the electronic states", "method": {"name": "r²SCAN, with Löwdin's projections of the states", "program": "our DFT code", "known_error": "In our tests on 61 crystals, our DFT code and VASP agreed within 0.05 eV on a centre and 1 point on a share nine times in ten, but another choice of orbitals often changes a share by 10 to 60% of itself, and typically moves a centre by 0.1 eV, or by 0.3 for an early metal's d and 0.7 for a metal's p."}, "notes": ["Our DFT code projects the states on free atoms' orbitals, made orthogonal by Löwdin's method, and our own script averages over energy, so counts and shares are approximate.", "A shell's centre is the mean energy of the middle 80% of its filled states, over all its element's atoms, and its marks are the means around their 10% and 90% points. Its count includes its share of the bonds, so a formally empty shell has one too.", "Energies are from the Fermi level, and states are counted down to −17 eV. A shell may have gaps between its marks, so its centre is a mean and needn't be a level. Weight in a distant band can pull a mark far out, and the centre too.", "Densities of states are of both spins, and are converged to about 5%, except beside narrow peaks and in dips. Those at the Fermi level are averaged over about 0.1 eV, so beside a steep edge they take in its tail.", "The rest of the states lies in shells that aren't named, such as most elements' outer s, or in no orbital, as between the atoms. Most metals' empty p shells aren't projected on, so their neighbours' counts and shares take in part of that weight.", "The d shell of Y is wide enough to take in part of the neighbours' states, so its weight in the filled states and at the Fermi level can be too high."], "structure": {"cell": {"a": 7.255, "c": 8.159}, "sites": [["Y", "2a", 0, 0, 0], ["Y", "8k", 0.1808, 0.6808, 0.2787], ["Ge", "4g", 0.3807, 0.8807, 0], ["B", "4e", 0, 0, 0.3394], ["B", "4h", 0.4086, 0.9086, 0.5], ["B", "8j", 0.0395, 0.1715, 0.5]], "relaxed_in": "r²SCAN", "starting_structure": "a guess, made by putting other elements into another crystal's structure, and relaxing or resizing it with learned potentials"}, "values": {"filled_shells": {"Y 4d": {"electrons_per_atom": 2.0, "centre_eV": -2.85, "lower_mark_eV": -8.3, "upper_mark_eV": -0.4}, "Ge 4s": {"electrons_per_atom": 1.3, "centre_eV": -8.61, "lower_mark_eV": -10.2, "upper_mark_eV": -6.3}, "Ge 4p": {"electrons_per_atom": 3.1, "centre_eV": -2.38, "lower_mark_eV": -4.9, "upper_mark_eV": -0.9}, "B 2p": {"electrons_per_atom": 2.4, "centre_eV": -4.7, "lower_mark_eV": -10.2, "upper_mark_eV": -1.5}}, "states_at_the_fermi_level_per_eV_per_atom": 0.28, "mean_states_per_eV_per_atom_in_ranges_from_the_fermi_level": {"−1.5 to 0 eV": 0.27, "−0.3 to 0 eV": 0.24, "0 to 0.3 eV": 0.21, "0 to 1.5 eV": 0.25}, "shares_at_the_fermi_level_percent": {"Y 4d": 59, "B 2p": 29, "Ge 4p": 8, "the rest": 4}, "states_at_the_fermi_level_per_eV_per_atom_of_its_element": {"Y 4d": 0.5, "Ge 4s": 0.003, "Ge 4p": 0.17, "B 2p": 0.16}}, "ground_state": {"method": "r²SCAN", "program": "our DFT code", "energy_above_hull_meV_per_atom": 0, "magnetic_order": "none"}, "notes_on_the_results": {"notes": ["Within 1.5 eV of the Fermi level the density of states, per eV and atom and averaged over about 0.1 eV, is highest (0.41) at the lower end of that range. Within 1.5 eV of the Fermi level it is lowest (0.11) at +0.30 eV."]}, "run_times": {"this_property": ["Our DFT code, r²SCAN single point with density of states (30 atoms, 5×5×5 k-mesh, 648-point k-mesh for the density of states): 37 s on 16 vCPUs (AMD EPYC)."]}}